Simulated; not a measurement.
{"material": "Fm-3m Co₂MnSi(110) on P-43m Cu₃NbSe₄(110)", "family": "metals on semiconductors and insulators", "design": {"substrate": "Cu3NbSe4", "film": "Co2MnSi", "fit": 1}, "method": "One abrupt interface between two stoichiometric slabs in vacuum, at 0 K, with the film strained to the substrate. Indices are on the axes of each space group's standard setting. Each crystal was relaxed beforehand in r²SCAN+rVV10 in VASP. The learned potential PET-MAD ranked its faces and endings, and with D3 chose the arrangement, and but for magnetic metals and some other magnets set the film's thinning and inner displacements and each slab's far face, which DFT holds as they are. r²SCAN+rVV10 in our DFT code (PAW, 480 eV, dipole correction) relaxed up to 6 Å on each side of the interface, and the same atoms of each slab alone, for up to three pairs of endings. The values are those of the pair with the highest work of separation less the cost of its two cuts, which is the potential's less what the bare slabs gain in DFT. Band edges are those of the unstrained bulk crystals in HSE06, plus any spin–orbit shift from r²SCAN in VASP, lined up by the atoms' potentials in each slab's middle, and followed to the interface along any field there.", "check_against_measurements": {"summary": "The barriers were compared with published measurements on 249 pairs, whatever face was measured and with a pair's two barriers related by its measured gap, and were 0.45 eV off for electrons and 0.53 for holes (root mean square), with the largest misses on wide gaps. Their differences between two substrates under one metal beat predicting none, though for electrons only narrowly without the gaps of over 5 eV, but those between two metals on one substrate didn't: they were 0.44 eV off against 0.38, though 70% of those measured at 0.2 eV or more had the right sign. The works were compared with those of 62 pairs, mostly from liquid drops on ceramics or glass and then raised by 28% (the median by which the solid metals' calculated surface energies exceed their liquids' measured surface tensions), and were 0.76 J/m² too high on average, most of all on nitrides, SiC and diamond, and their differences were worse than predicting none (1.04 against 0.54 J/m²). The dipole is unchecked. Where two metals' barriers were calculated to differ by 0.65 eV or more, the measured difference was typically a third of that, so a ranking of metals is the calculation's, and may not hold in real contacts. The 25 electron barriers that were calculated at 0.6 eV or less, with 1.5 eV or more for holes, were 0.5 eV too low on average. About a fifth of the library was added after this comparison: most of its magnets, ordered alloys and semimetals, every crystal of over 24 atoms, and those with Pr, Nd or a noble gas. Eleven electron barriers with those metals, seven of them Cr's, were then 0.77 eV off, or 0.43 without Cr on BN, which was 2.2 eV too low. Three more were stopped unfinished.", "properties": {"electron barrier": {"bar": "missed, with an error in a change of substrate of 0.63 eV, against a bar of 0.40 and 1.31 for predicting no change", "least_change_taken_as_resolved": "0.65 eV"}, "hole barrier": {"bar": "missed, with an error in a change of substrate of 0.80 eV, against a bar of 0.40 and 1.71 for predicting no change", "least_change_taken_as_resolved": "0.8 eV"}}, "failed": {"a barrier's change between two metals on one substrate": "an error of 0.44 eV, against a bar of 0.40 and 0.38 for predicting no change", "work of separation": "an error in a change of 1.04 J/m², against a bar of 0.45 and 0.54 for predicting no change"}}, "known_limit": "Against measurements of liquid metals on crystals with a gap, this method's works of separation did worse than predicting no change. They are those of ideal, clean faces, and can be many times the measured ones, above all on diamond, SiC and nitrides.", "warnings": ["Nothing tests how far the two crystals would react in time, or whether this interface could be grown. Other faces, endings or oxygen contents can give very different values."], "caution": "Some of these results are doubtful; see the notes after them.", "substrate": {"formula": "Cu3NbSe4", "space_group": "P-43m", "lattice_lengths_A": [5.622, 5.622, 5.622], "face": "(110)", "cells_in_the_ending": 1, "outer_planes_before_relaxing": "CuSe, CuNbSe₂ at 2.0 Å (the cut goes through a plane of Cu₂Se₂, and leaves it partly filled, with CuSe)", "on_the_relaxed_bare_face": "each element's outermost atom lies at a depth of 0.0 Å for Se, 0.4 Å for Cu and 2.0 Å for Nb", "hse06_gap_eV": 2.15, "r2scan_rvv10_gap_without_spin_orbit_coupling_eV": 1.51, "spin_orbit_coupling_included": true, "bare_ionisation_energy_eV": 5.36, "bare_electron_affinity_eV": 3.22}, "film": {"formula": "Co2MnSi", "space_group": "Fm-3m", "lattice_lengths_A": [5.573, 5.573, 5.573], "face": "(110)", "cells_in_the_ending": 1, "outer_planes_before_relaxing": "Co₂MnSi, Co₂MnSi at 2.0 Å", "on_the_relaxed_bare_face": "each element's outermost atom lies at a depth of 0.0 Å for Mn, 0.1 Å for Co and 0.2 Å for Si", "note": "The lattice lengths are the unstrained crystal's, and the bare levels the strained film's.", "bare_work_function_eV": 4.78}, "fit": "2 cells of Co₂MnSi(110) on 1 of Cu₃NbSe₄(110), with [001] along [001], in 44.7 Å² and 96 atoms; the film is strained by +0.9% and +0.9% in the plane and −1.0% along its normal", "values": {"electron_barrier_eV": 0.95, "hole_barrier_eV": 1.2, "work_of_separation_J_per_m2": 1.43, "shortest_distance_across_A": 2.29, "interface_dipole_eV": 0.61}, "standard_errors": {}, "definitions": {"electron_barrier_eV": "The substrate's conduction edge less the Fermi level.", "hole_barrier_eV": "The Fermi level less the substrate's valence edge.", "work_of_separation_J_per_m2": "The energy to part the interface into two relaxed slabs, with the film still strained.", "shortest_distance_across_A": "The shortest distance between an atom of the substrate and one of the film.", "interface_dipole_eV": "How far joining raises the film's levels against the substrate's, from where a common vacuum level puts them."}, "search": ["the learned potential PET-MAD, with D3's dispersion, relaxed 32 placings, and has a work of separation of 1.40 J/m² for this one", "Cu₃NbSe₄ ends, before relaxing and in one cell of its face, in CuSe, CuNbSe₂ at 2.0 Å (the cut goes through a plane of Cu₂Se₂, and leaves it partly filled, with CuSe)", "Co₂MnSi ends, before relaxing and in one cell of its face, in Co₂MnSi, Co₂MnSi at 2.0 Å", "the potential has no spin, and was given Ni in place of Co", "in the search, ferromagnetic Co₂MnSi kept its bulk's structure throughout"], "other_endings": [], "bonding": "shortest distance across 2.29 Å (Si–Cu, the film's atom first); contacts within 1.17 times their covalent radii and 0.7 Å of both atoms' shortest: Si–Cu 2.2 per nm² at 2.29 Å, Co–Se 4.5 per nm² at 2.30–2.41 Å, Co–Cu 4.5 per nm² at 2.54–2.81 Å, Mn–Cu 2.2 per nm² at 2.54 Å, Mn–Se 4.5 per nm² at 2.68–2.72 Å", "structure": {"cell_A": [[5.622, 0.0, 0.0], [0.0, 7.951, 0.0], [0.0, 0.0, 50.4]], "symbols": "Se Cu Cu Nb Se Se Se Cu Cu Se Cu Nb Se Se Se Cu Cu Se Cu Nb Se Se Se Cu Cu Se Cu Nb Se Se Se Cu Cu Se Cu Nb Se Se Se Cu Cu Se Cu Nb Se Se Cu Se Co Co Mn Si Co Co Mn Si Co Co Mn Si Co Co Mn Si Co Co Mn Si Co Co Mn Si Co Co Mn Si Co Co Mn Si Co Co Mn Si Co Co Mn Si Co Co Mn Si Co Co Mn Si", "substrate_atoms": 48, "positions_from_the_learned_potential_A": [[4.3, 0.24, 7.49], [3.05, 2.12, 7.99], [0.01, 0.03, 9.51], [2.81, 7.94, 9.46], [1.38, 2.06, 9.6], [1.4, 6.0, 9.46], [4.23, 3.98, 11.48], [2.76, 5.95, 11.46], [2.85, 1.96, 11.52], [4.21, 7.91, 11.48], [0.0, 3.98, 13.47], [2.81, 3.98, 13.47], [1.4, 5.98, 13.47], [1.4, 1.98, 13.47], [4.23, 0.0, 15.45], [2.81, 1.99, 15.46], [2.81, 5.96, 15.46], [4.23, 3.98, 15.47], [0.0, 0.0, 17.45], [2.81, 0.0, 17.45], [1.4, 2.0, 17.45], [1.4, 5.95, 17.45], [4.23, 3.98, 19.42], [2.81, 5.96, 19.44], [2.81, 1.99, 19.44], [4.23, 0.0, 19.45], [0.0, 3.98, 21.43], [2.81, 3.98, 21.43], [1.4, 5.98, 21.43], [1.4, 1.98, 21.43], [4.23, 0.0, 23.4], [2.81, 1.99, 23.41], [2.81, 5.96, 23.41], [4.23, 3.98, 23.43], [0.0, 0.0, 25.4], [2.81, 0.0, 25.4], [1.4, 2.0, 25.4], [1.4, 5.95, 25.4], [4.21, 3.95, 27.33], [2.85, 5.94, 27.35], [2.79, 1.97, 27.4], [4.23, 7.95, 27.4], [0.09, 3.96, 29.18], [2.86, 3.95, 29.37], [1.44, 5.99, 29.32], [1.46, 1.99, 29.4], [2.8, 6.09, 31.25], [4.43, 4.04, 31.31], [2.92, 1.65, 42.91], [0.11, 1.65, 42.91], [1.51, 3.64, 42.91], [4.33, 3.64, 42.91], [0.11, 3.64, 40.96], [2.92, 3.64, 40.96], [4.33, 1.65, 40.96], [1.51, 1.65, 40.96], [2.92, 1.65, 39.0], [0.11, 1.65, 39.0], [1.51, 3.64, 39.0], [4.33, 3.64, 39.0], [0.11, 3.64, 37.05], [2.92, 3.64, 37.05], [4.33, 1.65, 37.05], [1.51, 1.65, 37.05], [2.92, 1.65, 35.1], [0.11, 1.65, 35.1], [1.51, 3.64, 35.1], [4.33, 3.64, 35.1], [0.11, 3.64, 33.15], [2.92, 3.64, 33.15], [4.33, 1.65, 33.15], [1.51, 1.65, 33.15], [2.92, 5.62, 42.91], [0.11, 5.62, 42.91], [1.51, 7.61, 42.91], [4.33, 7.61, 42.91], [0.11, 7.61, 40.96], [2.92, 7.61, 40.96], [4.33, 5.62, 40.96], [1.51, 5.62, 40.96], [2.92, 5.62, 39.0], [0.11, 5.62, 39.0], [1.51, 7.61, 39.0], [4.33, 7.61, 39.0], [0.11, 7.61, 37.05], [2.92, 7.61, 37.05], [4.33, 5.62, 37.05], [1.51, 5.62, 37.05], [2.92, 5.62, 35.1], [0.11, 5.62, 35.1], [1.51, 7.61, 35.1], [4.33, 7.61, 35.1], [0.11, 7.61, 33.15], [2.92, 7.61, 33.15], [4.33, 5.62, 33.15], [1.51, 5.62, 33.15]], "relaxed_positions_A": [[4.3, 0.24, 7.49], [3.05, 2.12, 7.99], [0.01, 0.03, 9.51], [2.81, 7.94, 9.46], [1.38, 2.06, 9.6], [1.4, 6.0, 9.46], [4.23, 3.98, 11.48], [2.76, 5.95, 11.46], [2.85, 1.96, 11.52], [4.21, 7.91, 11.48], [0.0, 3.98, 13.47], [2.81, 3.98, 13.47], [1.4, 5.98, 13.47], [1.4, 1.98, 13.47], [4.23, 0.0, 15.45], [2.81, 1.99, 15.46], [2.81, 5.96, 15.46], [4.23, 3.98, 15.47], [0.0, 0.0, 17.45], [2.81, 0.0, 17.45], [1.4, 2.0, 17.45], [1.4, 5.95, 17.45], [4.23, 3.98, 19.42], [2.81, 5.96, 19.44], [2.81, 1.99, 19.44], [4.23, 0.0, 19.45], [0.0, 3.98, 21.43], [2.81, 3.98, 21.43], [1.4, 5.98, 21.43], [1.4, 1.98, 21.43], [4.23, 0.0, 23.4], [2.81, 1.99, 23.41], [2.81, 5.96, 23.41], [4.23, 3.98, 23.43], [0.0, 0.0, 25.4], [2.81, 0.0, 25.4], [1.4, 2.0, 25.4], [1.4, 5.95, 25.4], [4.2, 3.96, 27.33], [2.84, 5.94, 27.37], [2.79, 1.99, 27.39], [4.23, 7.95, 27.4], [0.11, 3.91, 29.13], [2.87, 3.95, 29.43], [1.39, 5.96, 29.29], [1.48, 1.97, 29.39], [2.51, 6.1, 31.33], [4.48, 3.91, 31.31], [2.9, 1.9, 42.95], [0.09, 1.9, 42.95], [1.5, 3.89, 42.95], [4.31, 3.89, 42.95], [0.09, 3.89, 41.0], [2.9, 3.89, 41.0], [4.31, 1.9, 41.0], [1.5, 1.9, 41.0], [2.9, 1.9, 39.05], [0.09, 1.9, 39.05], [1.5, 3.89, 39.05], [4.31, 3.89, 39.05], [0.09, 3.9, 37.08], [2.91, 3.9, 37.08], [4.31, 1.91, 37.1], [1.5, 1.91, 37.08], [2.93, 1.91, 35.11], [0.07, 1.91, 35.13], [1.51, 3.89, 35.13], [4.3, 3.9, 35.12], [0.13, 3.91, 33.23], [2.84, 3.93, 33.08], [4.31, 1.85, 33.02], [1.49, 1.93, 33.28], [2.9, 5.88, 42.95], [0.09, 5.88, 42.95], [1.5, 7.87, 42.95], [4.31, 7.87, 42.95], [0.09, 7.87, 41.0], [2.9, 7.87, 41.0], [4.31, 5.88, 41.0], [1.5, 5.88, 41.0], [2.9, 5.88, 39.05], [0.09, 5.88, 39.05], [1.5, 7.87, 39.05], [4.31, 7.87, 39.05], [0.07, 7.87, 37.09], [2.91, 7.87, 37.09], [4.31, 5.88, 37.11], [1.5, 5.89, 37.1], [2.92, 5.88, 35.15], [0.06, 5.89, 35.16], [1.49, 7.88, 35.16], [4.3, 7.88, 35.07], [0.21, 7.89, 33.17], [2.78, 7.84, 33.16], [4.33, 5.96, 33.1], [1.45, 5.87, 33.35]], "largest_force_eV_per_A": 0.05}, "notes_on_the_results": {"warnings": ["Cu₃NbSe₄'s bare levels, and so the dipole, are those of its partly filled plane, and may be far from a real surface's. So may the line-up, where the crystals hardly bond."]}, "run_times": ["structure search with the learned potential PET-MAD and D3 (96 atoms): 169 s on 16 vCPUs (AMD EPYC).", "r²SCAN+rVV10 potentials and edges of a bulk crystal in our DFT code (8 atoms): 6 s on 16 vCPUs (AMD EPYC).", "HSE06 band edges of a bulk crystal in our DFT code (8 atoms): 23 s on 16 vCPUs (AMD EPYC).", "r²SCAN+rVV10 relaxation of a slab in our DFT code, 3 runs (48 to 96 atoms): 92 to 2,162 s each on 16 vCPUs (AMD EPYC, Intel Xeon).", "r²SCAN+rVV10 single point of a slab in our DFT code, 3 runs (48 to 96 atoms): 86 to 1,021 s each on 16 vCPUs (AMD EPYC, Intel Xeon)."]}